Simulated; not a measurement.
{"material": "amorphous Si₆₀La₂₁Y₁₉ oxide", "family": "silicate, aluminate and oxynitride glasses", "design": {"Al": 0, "Mg": 0, "Sr": 0, "La": 21, "Y": 19, "Sc": 0, "Ta": 0, "Ti": 0, "nitrogen": 0}, "nominal_atomic_percent": {"Si": 21.43, "La": 7.5, "Y": 6.79, "O": 64.29}, "method": "One small cell of this glass, which a learned potential quenched from the melt. r²SCAN in the DFT code relaxed the atoms without spin, in a cell whose volume the potential had set, and HSE06 was run on the result. A gap lies between a cell's highest filled and lowest empty levels at Γ, so tail and defect states count. The formation energy is from the elements' crystals and O₂ and N₂ molecules, with no correction. The quench is many orders of magnitude faster than any real melt's, and the glass has no hydrogen or pores, so a deposited film may be denser or lighter. This composition may crystallise or unmix when it is really melted.", "check_against_measurements": "None of these values has been checked against measurements.", "atoms_in_the_cell": {"La": 5, "O": 51, "Si": 18, "Y": 5}, "shows_crystalline_order": false, "formation_energy_ev_per_atom": -3.212, "r2scan_gap_ev": 4.701, "hse06_gap_ev": 6.022, "relaxation": {"converged": true, "steps": 7, "energy_change_ev": -0.131, "largest_force_left_ev_per_angstrom": 0.065}, "structure_from_the_learned_potential": {"cubic_cell_side_angstrom": 10.418, "positions_angstrom": {"La": [[7.183, 7.645, 10.307], [6.255, 0.897, 8.814], [3.777, 8.044, 7.815], [1.024, 6.614, 0.122], [8.894, 8.901, 3.673]], "O": [[2.588, 1.994, 6.356], [6.874, 7.912, 4.213], [6.344, 1.541, 0.817], [3.675, 10.203, 1.554], [1.627, 9.223, 4.101], [6.77, 5.075, 10.325], [3.153, 7.453, 2.874], [4.784, 3.827, 9.342], [6.708, 4.374, 7.663], [0.226, 10.045, 2.126], [9.198, 5.183, 7.201], [2.933, 10.152, 7.747], [1.807, 6.69, 4.94], [8.779, 7.635, 7.018], [8.065, 3.135, 5.819], [4.548, 1.02, 3.783], [6.082, 8.544, 6.871], [0.625, 1.211, 7.841], [8.632, 1.675, 8.449], [8.332, 9.236, 1.264], [2.994, 4.366, 7.529], [8.801, 1.384, 1.67], [1.923, 4.819, 2.931], [9.141, 6.723, 9.493], [5.388, 5.957, 3.347], [3.698, 2.509, 1.613], [2.899, 8.149, 10.317], [6.809, 2.904, 2.903], [10.05, 5.399, 4.089], [3.832, 8.419, 5.287], [10.054, 0.065, 10.033], [7.68, 9.399, 8.669], [0.825, 6.83, 8.143], [2.016, 1.293, 2.963], [2.216, 4.487, 10.056], [7.143, 0.335, 3.394], [2.935, 2.107, 8.944], [5.944, 1.083, 6.456], [0.246, 2.576, 10.163], [7.121, 5.449, 5.312], [5.115, 9.416, 9.761], [10.256, 0.612, 4.488], [10.088, 7.291, 2.225], [5.347, 6.479, 8.688], [5.123, 7.936, 1.44], [7.901, 5.966, 2.763], [4.12, 5.469, 1.214], [8.157, 9.845, 5.968], [1.473, 4.121, 5.436], [4.181, 3.817, 5.241], [10.102, 4.831, 1.416]], "Si": [[9.549, 5.795, 2.571], [7.233, 1.463, 2.2], [9.425, 10.404, 1.085], [4.118, 8.994, 0.555], [2.632, 7.953, 4.332], [4.394, 6.645, 2.224], [7.661, 8.816, 7.16], [3.151, 3.736, 9.003], [3.622, 1.138, 2.473], [9.664, 6.596, 7.944], [10.065, 1.486, 9.198], [2.855, 3.586, 6.085], [7.864, 4.591, 6.51], [1.261, 5.265, 4.311], [2.297, 1.182, 7.728], [6.842, 6.32, 3.978], [0.992, 0.157, 3.482], [5.924, 5.013, 8.951]], "Y": [[5.502, 3.781, 1.268], [1.429, 3.342, 1.391], [5.668, 9.755, 5.01], [5.879, 2.625, 4.934], [9.195, 1.344, 6.268]]}}, "structure_relaxed_by_dft": {"cubic_cell_side_angstrom": 10.418, "positions_angstrom": {"La": [[7.162, 7.642, 10.336], [6.266, 0.896, 8.813], [3.826, 8.04, 7.803], [0.988, 6.661, 0.077], [8.942, 8.884, 3.729]], "O": [[2.555, 1.999, 6.356], [6.914, 7.926, 4.25], [6.316, 1.503, 0.832], [3.685, 10.213, 1.516], [1.634, 9.217, 4.062], [6.786, 5.046, 10.324], [3.146, 7.408, 2.899], [4.786, 3.836, 9.356], [6.684, 4.383, 7.648], [0.223, 10.053, 2.115], [9.184, 5.191, 7.18], [2.983, 10.157, 7.741], [1.756, 6.717, 4.957], [8.764, 7.651, 6.969], [8.041, 3.132, 5.829], [4.558, 1.029, 3.744], [6.085, 8.598, 6.848], [0.648, 1.137, 7.873], [8.67, 1.673, 8.432], [8.318, 9.203, 1.349], [3.014, 4.358, 7.529], [8.771, 1.363, 1.649], [1.918, 4.785, 3.003], [9.102, 6.737, 9.446], [5.427, 5.97, 3.319], [3.695, 2.52, 1.583], [2.896, 8.161, 10.29], [6.798, 2.893, 2.901], [10.033, 5.417, 4.102], [3.81, 8.423, 5.296], [9.955, 10.386, 10.011], [7.671, 9.379, 8.68], [0.809, 6.832, 8.102], [2.032, 1.299, 2.945], [2.205, 4.487, 10.055], [7.153, 0.34, 3.43], [2.939, 2.111, 8.933], [5.879, 1.098, 6.438], [0.304, 2.423, 10.228], [7.123, 5.455, 5.301], [5.129, 9.381, 9.747], [10.3, 0.628, 4.482], [10.159, 7.288, 2.231], [5.39, 6.492, 8.702], [5.101, 7.939, 1.443], [7.941, 6.025, 2.764], [4.118, 5.475, 1.211], [8.181, 9.92, 6.012], [1.419, 4.151, 5.508], [4.123, 3.819, 5.207], [10.11, 4.839, 1.412]], "Si": [[9.585, 5.812, 2.571], [7.215, 1.449, 2.211], [9.393, 10.378, 1.096], [4.115, 8.986, 0.537], [2.619, 7.942, 4.335], [4.392, 6.638, 2.221], [7.666, 8.848, 7.153], [3.152, 3.737, 9.011], [3.634, 1.151, 2.434], [9.643, 6.612, 7.91], [10.073, 1.41, 9.223], [2.824, 3.592, 6.087], [7.847, 4.591, 6.505], [1.234, 5.269, 4.349], [2.319, 1.169, 7.731], [6.865, 6.341, 3.972], [1.012, 0.16, 3.451], [5.933, 5.01, 8.958]], "Y": [[5.515, 3.795, 1.281], [1.442, 3.361, 1.411], [5.661, 9.793, 4.991], [5.849, 2.647, 4.938], [9.26, 1.394, 6.267]]}}, "run_times": ["a learned potential's quench at 7 K/ps in LAMMPS, 4 melts to a run, 4 runs (398 to 403 atoms): 3,933 to 5,340 s each on 4 vCPUs (AMD EPYC).", "a learned potential's quench of 6 small cells in LAMMPS (81 atoms): 224 s on 4 vCPUs (AMD EPYC).", "r²SCAN relaxation, 6 runs (79 to 81 atoms): 30 to 83 s each on 16 vCPUs (AMD EPYC, Intel Xeon).", "r²SCAN single point, 6 runs (79 to 81 atoms): 8 to 23 s each on 16 vCPUs (Intel Xeon).", "HSE06 single point, 6 runs (79 to 81 atoms): 20 to 48 s each on 16 vCPUs (AMD EPYC, Intel Xeon)."]}